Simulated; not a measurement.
{"material": "amorphous Si₃N₄ on Si(111), slab 3 of 3", "what": "A dielectric film's permittivity, and the inverse capacitance of its ideal interface, calculated in r²SCAN+rVV10", "check_against_measurements": "Neither the interface capacitance nor the permittivity was checked against measurements on such a channel. On six capacitors the same method's interface capacitance failed its check, doing worse than guessing. So it is only this model interface's, and shouldn't be taken for a real device's.", "starting_cell": "A slab has 20 Å of the channel, at r²SCAN's lattice from VASP, under 13 Å of the insulator, in a cell of 51 Å² with vacuum on both sides. Hydrogen closes the channel's back, and one of its deep planes is held. The film is one small network of tetrahedra, which stands in for the glass but repeats with the cell. Its own bonds all join a cation to an anion, hydrogen closes its top, and the interface is abrupt, with no interlayer. By our own rule, the channel's 4 cut bonds go to the film's anions. 16 networks were annealed by switching bonds under a model of springs. The learned potential PET-MAD relaxed 12 of low energy, of which 11 kept their bonds. r²SCAN in our DFT code (PAW, 500 eV) relaxed the lowest 3 of those to 0.04 eV/Å. The runs that made it aren't among those below.", "relaxation": "r²SCAN+rVV10 in our DFT code relaxed that cell again, to 0.01 eV/Å, on r²SCAN's lattice, at which it leaves the channel in slight tension (about 0.6% in Ge), with no spin and with only its lowest 3 Å held. No atom moved more than 0.12 Å. It wasn't searched for unstable modes.", "warnings": ["The channel is only about 2 to 3 nm thick, so it is a quantum well and not a wafer's inversion layer. The inverse capacitance includes the carriers' depth in it, and so depends on its thickness, on their sign and density, and on whether the interface holds them. In many such cells they spread through the whole well.", "The k-mesh is too coarse to resolve the subbands away from Γ, or any other valleys, and there is no spin–orbit coupling. Neither effect was tested.", "So small a cell of a glass gives only rough values."], "definitions": "The permittivity is along the film's normal. For a film of thickness t, 1/C per area is t/(ε ε₀) plus this one interface's inverse capacitance, and a capacitor's other interface adds its own. t counts from an arbitrary plane between the two sides, at the height 28.38 Å in the structure below, and each Å by which that plane is moved into the film adds 11.29/ε m²/F. A negative value only means that the film acts thinner than t. The added oxide thickness is the same quantity in Å of SiO₂. The channel's quantum capacitance is left out, and is a further term in series, which can be far larger.", "with_relaxed_ions": {"method": "r²SCAN+rVV10, on 4×4 k-points with 0.026 eV of Fermi–Dirac smearing. A charged sheet over the film draws in 3×10¹² holes per cm², and the values come from a straight line through the potential's change in the film. The ions relax in its field, at 0 K, with the film free along its normal and in shear but clamped in its plane. Constant forces cancel those that the first relaxation left.", "program": "Our DFT code (PAW, 500 eV)", "known_error": "The inverse capacitance depends on the model by several m²/F. Two of CaF₂ on Si(111), with 20 and 30 Å of Si, differ by 3.2. Four of SiO₂ on Si(001), with different bonding, were nearly 5 apart in a trial, which missed our bar of 2.9. The permittivity's error is unknown here. In thicker, unstrained crystalline films on metals it was a median of 4% from measurements, but four of five above 30 were 18 to 110% too high.", "warnings": ["Some of these results are doubtful; see the notes after them."], "errors_from_the_lines_bend_and_any_leak_alone": {"permittivity": 0.2, "inverse_capacitance_m2_per_F": 0.3}, "static_permittivity": 7.87, "inverse_interface_capacitance_m2_per_F": 2.2, "added_oxide_thickness_A": 0.8, "notes_on_the_results": {"warnings": ["The gate stack's results may be inaccurate because the permittivity varies by 2.3% near the middle of the film. Use a thicker film of one material."]}}, "with_frozen_ions": {"method": "r²SCAN+rVV10, on 4×4 k-points with 0.026 eV of Fermi–Dirac smearing. A charged sheet over the film draws in 3×10¹² holes per cm², and the values come from a straight line through the potential's change in the film. The ions are frozen.", "program": "Our DFT code (PAW, 500 eV)", "known_error": "The inverse capacitance depends on the model by several m²/F. Two of CaF₂ on Si(111), with 20 and 30 Å of Si, differ by 3.2. Four of SiO₂ on Si(001), with different bonding, were nearly 5 apart in a trial, which missed our bar of 2.9. The permittivity's error is unknown here. In thicker, unstrained crystalline films on metals it was 5% too high on average.", "warnings": ["Some of these results are doubtful; see the notes after them."], "errors_from_the_lines_bend_and_any_leak_alone": {"permittivity": 0.05, "inverse_capacitance_m2_per_F": 0.3}, "electronic_permittivity": 3.99, "inverse_interface_capacitance_m2_per_F": 1.8, "added_oxide_thickness_A": 0.6, "notes_on_the_results": {"warnings": ["The gate stack's results may be inaccurate because the permittivity varies by 1.3% near the middle of the film. Use a thicker film of one material."]}}, "structure": {"about": "As relaxed above.", "cell_in_the_plane_A": [[7.693, 0.0], [3.847, 6.662]], "symbols": "Si Si Si Si Si Si Si Si Si Si Si Si Si Si Si Si Si Si Si Si Si Si Si Si Si Si Si Si Si Si Si Si Si Si Si Si Si Si Si Si Si Si Si Si Si Si Si Si Si Si Si Si Si Si Si Si H H H H Si Si Si Si Si Si Si Si Si Si Si Si Si Si Si Si Si Si Si Si Si Si Si Si Si Si Si N N N N N N N N N N N N N N N N N N N N N N N N N N N N N N N N N N N N N H H H H H H H", "positions_A": "1.95 3.09 27.49; 5.85 3.36 27.66; 4.02 0.14 27.70; 7.54 0.04 27.43; 5.82 5.66 27.06; 9.57 5.39 26.80; 7.65 2.23 26.61; 3.97 2.25 26.68; 5.78 5.57 24.60; 9.55 5.48 24.44; 7.66 2.21 24.30; 3.89 2.23 24.36; 1.93 1.09 23.67; 3.86 4.48 23.69; 5.75 1.04 23.60; 7.62 4.45 23.61; 1.92 1.09 21.31; 3.85 4.46 21.33; 5.75 1.07 21.26; 7.65 4.45 21.27; 9.61 3.33 20.56; 5.74 3.31 20.51; 7.67 6.65 20.47; 3.85 6.65 20.49; 1.91 3.33 18.19; 5.75 3.32 18.15; 3.83 -0.01 18.13; -0.01 -0.01 18.14; 5.75 5.54 17.36; 9.60 5.54 17.37; 7.68 2.22 17.38; 3.82 2.22 17.37; 5.75 5.54 15.01; 9.60 5.54 15.02; 7.68 2.22 15.03; 3.83 2.22 15.01; 1.91 1.10 14.23; 3.83 4.43 14.23; 5.75 1.10 14.24; 7.68 4.43 14.23; 1.91 1.10 11.88; 3.83 4.43 11.88; 5.75 1.10 11.89; 7.68 4.43 11.88; 1.91 3.32 11.09; 5.75 3.32 11.10; 3.83 -0.01 11.10; -0.02 -0.01 11.10; 1.91 3.32 8.74; 5.75 3.32 8.74; 3.83 -0.01 8.75; -0.02 -0.01 8.74; 5.75 5.54 7.98; 9.60 5.54 7.98; 7.68 2.21 7.98; 3.83 2.21 7.98; 5.75 5.54 6.49; 9.60 5.54 6.49; 7.67 2.21 6.49; 3.83 2.21 6.49; 8.91 4.20 39.68; 7.25 3.77 32.87; 7.25 1.00 35.77; 6.34 4.38 30.57; 5.85 1.31 29.88; 6.46 5.21 38.61; 8.92 2.76 42.25; 9.20 5.74 37.33; 4.28 4.84 36.67; 4.12 4.35 32.56; 3.78 6.19 30.49; 2.58 1.06 30.03; 9.56 3.52 30.65; 6.30 3.73 41.09; 5.61 6.58 41.16; 5.69 6.07 34.32; 3.85 1.14 42.68; 2.10 2.88 36.91; 6.60 0.85 41.93; 3.45 4.71 41.73; 7.07 3.96 35.96; 2.17 2.06 33.07; 4.12 1.75 34.59; 3.99 3.44 39.22; 4.95 1.98 37.14; 4.41 0.49 39.75; 7.08 0.87 33.01; 5.44 3.46 36.30; 5.97 3.06 29.43; 3.48 3.12 33.63; 5.59 6.08 30.24; 5.70 3.85 32.09; 8.01 4.19 31.24; 1.94 2.60 29.17; 7.49 5.22 37.11; 4.94 0.73 41.38; 4.32 6.03 33.16; 9.15 5.82 39.06; 5.98 0.63 36.87; 3.86 6.36 41.23; 5.96 1.20 34.35; 6.54 6.64 39.64; 10.23 4.56 36.53; 9.52 4.11 41.32; 3.44 1.88 36.29; 6.25 5.19 42.02; 8.13 2.54 36.23; 2.28 3.17 38.73; 4.71 1.94 38.81; 7.24 2.45 41.80; 2.83 0.73 33.92; 4.64 6.31 35.77; 4.54 3.68 40.84; 4.21 0.70 29.44; 4.74 4.82 38.35; 3.52 4.58 43.43; 6.86 4.67 34.36; 7.18 3.96 39.60; 2.34 2.01 31.42; 2.21 1.33 42.06; 6.62 0.75 31.38; 8.13 2.29 33.30; 3.21 4.61 31.07; 7.00 0.26 29.07; 10.39 4.65 43.99; 4.34 4.94 43.90; 6.98 5.37 42.70; 8.94 3.14 43.68; 4.31 2.33 43.41; 3.86 0.03 43.67; 6.45 0.56 43.38"}, "run_times": ["r²SCAN+rVV10 relaxation of the stack in our DFT code (131 atoms): 238 s on 16 vCPUs (AMD EPYC).", "r²SCAN+rVV10 gating of the stack with frozen ions in our DFT code (131 atoms): 358 s on 16 vCPUs (AMD EPYC).", "r²SCAN+rVV10 gating of the stack with relaxed ions in our DFT code (131 atoms): 962 s on 32 vCPUs (AMD EPYC)."]}